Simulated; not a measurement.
{"series": "Defects on a site of O in zircon-type ZrSiO4, at the charge -1", "what_changes": "the guest", "about": "These values are gathered from the members' own records, and the series may have further members that aren't given here. A pair of members is compared in the methods that have both. The methods disagree on it if two put it in opposite orders, each by more than any stated margin, and it's otherwise too close to tell if one is within that margin. Signs are counted likewise. A percentage is null where the mean size is within the margin. Agreement between methods doesn't show that they're right.", "quantities": [{"quantity": "the relaxation volume with the Fermi level tied to the valence band's edge, in Å³", "methods_and_checks": ["Plane-wave PAW DFT, from supercells' stresses, with each method on its own lattice. Against measurements, and as a share of their mean size, HSE06 missed the volumes of 12 dopants in Si, Ge, GaAs and diamond by 20% on average, the pressure shifts of 16 levels in Si, Ge, GaAs and InP by 19%, and the traceless dipoles of 6 defects in Si and diamond by 26%, with every clear sign right. Most of those levels' shifts are largely the band's own. No other host was checked, and so no oxide or nitride."], "members": [{"member": "N on a site of O", "HSE06": 3.4, "DD-r²SCAN": 3.3, "r²SCAN": 3.4}, {"member": "a vacancy of O", "HSE06": 0.3, "DD-r²SCAN": 0.5, "r²SCAN": -0.1}], "agreement": {"margin": 0.7, "all methods": {"on_each_member's_sign": {"agree": 1, "disagree": 0, "too_close_to_tell": 1}, "on_each_pair's_order": {"agree": 1, "disagree": 0}}, "DD-r²SCAN against HSE06": {"on_each_member's_sign": {"agree": 1, "disagree": 0, "too_close_to_tell": 1}, "on_each_pair's_order": {"agree": 1, "disagree": 0}, "mean_difference": 0.05, "mean_absolute_difference_as_percent_of_the_mean_size": 8.1, "mean_absolute_difference_in_changes_between_members_as_percent_of_their_mean_size": 9.7}, "r²SCAN against HSE06": {"on_each_member's_sign": {"agree": 1, "disagree": 0, "too_close_to_tell": 1}, "on_each_pair's_order": {"agree": 1, "disagree": 0}, "mean_difference": -0.2, "mean_absolute_difference_as_percent_of_the_mean_size": 10.8, "mean_absolute_difference_in_changes_between_members_as_percent_of_their_mean_size": 12.9}}}]}